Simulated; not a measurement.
{"formula": "Mg3Ir2Ga", "space_group": "Fd-3m", "property": "plasma frequency and Fermi velocity", "method": {"name": "r²SCAN", "program": "The DFT code and BoltzTraP2 26.3.1", "known_error": "In our tests on 28 metals, its plasma frequencies missed the measured ones by 13% in the median and were mostly too high, most of all in the magnets Fe and FeSn, at 1.7 and 2.6 times the measured."}, "notes": ["BoltzTraP2 interpolated the bands from 56 irreducible k-points. The sums over the Fermi surface are at 300 K, without spin–orbit coupling. The plasma frequency is Drude's, unscreened. All electrons are taken to have one mean free path λ, which isn't calculated. Correlations that make electrons heavier are left out."], "structure": {"origin_choice": 2, "cell": {"a": 11.727}, "sites": [["Mg", "48f", 0.4245, 0.125, 0.125], ["Ir", "32e", 0.2135, 0.2135, 0.2135], ["Ga", "16c", 0, 0, 0]], "relaxed_in": "r²SCAN", "starting_structure": "a guess, made by putting other elements into another crystal's structure, and relaxing or resizing it with learned potentials"}, "values": {"plasma_frequency_eV": 2.89, "rms_fermi_velocity_1e5_m_per_s": 4.11, "resistivity_times_mean_free_path_1e-16_ohm_m2": 26.1}, "ground_state": {"method": "r²SCAN", "program": "dft", "energy_above_hull_meV_per_atom": 0, "magnetic_order": "none"}, "notes_on_the_results": {"notes": ["On their own k-mesh, these sums have 0.32 states per eV and atom at the Fermi level."]}, "run_times": {"this_property": ["r²SCAN single point with band energies, 5 runs (24 atoms, 5×5×5 k-mesh): from 8 s (bands at 29 k-points) to 42 s (bands at 320 k-points) on 16 vCPUs (Intel Xeon), summing to 1.8 min.", "BoltzTraP2, band interpolation and Boltzmann transport, 3 runs (24 atoms, 7 bands): from 2 s (16 irreducible k-points) to 2 s (56 irreducible k-points) on 4 vCPUs (AMD EPYC), summing to 6 s.", "Together these used 30 vCPU-minutes."]}}